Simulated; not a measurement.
{"material": "Fm-3m PbS(100) on P6₃/mmc MoSe₂(0001)", "family": "junctions of semiconductors and insulators", "design": {"substrate": "MoSe2", "film": "PbS", "fit": 1}, "method": "One abrupt interface between two stoichiometric slabs in vacuum, at 0 K, with the film strained to the substrate. Indices are on the axes of each space group's standard setting. Each crystal was relaxed beforehand in r²SCAN+rVV10 in VASP. The learned potential PET-MAD ranked its faces and endings, and with D3 chose the arrangement, and but for magnetic metals and some other magnets set the film's thinning and inner displacements and each slab's far face, which DFT holds as they are. r²SCAN+rVV10 in our DFT code (PAW, 480 eV, dipole correction) relaxed up to 6 Å on each side of the interface, and the same atoms of each slab alone, for up to three pairs of endings. The values are those of the pair with the highest work of separation less the cost of its two cuts, which is the potential's less what the bare slabs gain in DFT. Band edges are those of the unstrained bulk crystals in HSE06, plus any spin–orbit shift, lined up by the atoms' potentials in each slab's middle, and followed to the interface along any field there. The spin–orbit shifts of PbS are HSE06's own, on that build. They're how far the whole zone's edges move, against the mean potential, when the coupling is turned on. The spin–orbit shifts of MoSe₂ are from r²SCAN in VASP.", "check_against_measurements": {"summary": "The valence offsets were compared with published measurements on 103 pairs, whatever face was measured, and the conduction offsets on 40, many of them derived from measured gaps. They were 0.91 and 0.93 eV off (root mean square). Half of the valence offsets were within 0.38 eV, but 19 missed by over 1 eV, and the worst by 3.9 eV. Sorted afterwards, those with a face that is said to be made neutral by a partly filled plane, or with a warning of a field, did no better than predicting no change, and those with a gap of over 6 eV were about 1.2 eV off. The work and the dipole are unchecked. About a fifth of the library was added after this comparison: most of its magnets, ordered alloys and semimetals, every crystal of over 24 atoms, and those with Pr, Nd or a noble gas.", "properties": {"valence offset": {"bar": "missed, with a mean error in a change of 0.92 eV, against a bar of 0.35 and 1.76 for predicting no change", "least_change_taken_as_resolved": "0.95 eV"}, "conduction offset": {"bar": "missed, with a mean error in a change of 0.70 eV, against a bar of 0.35 and 1.42 for predicting no change", "least_change_taken_as_resolved": "0.95 eV"}}}, "known_limit": "Our DFT code often warns that a k-mesh, which is shifted off Γ, lacks the crystal's symmetry. For 107 bulk crystals with that warning, the HSE06 gaps were within 0.1 eV of VASP's. Its effect on the slabs is untested.", "warnings": ["Nothing tests how far the two crystals would react in time, or whether this interface could be grown. Other faces, endings or oxygen contents can give very different values."], "caution": "Some of these results are doubtful; see the notes after them.", "substrate": {"formula": "MoSe2", "space_group": "P6_3/mmc", "lattice_lengths_A": [3.31, 3.31, 13.126], "face": "(0001)", "cells_in_the_ending": 1, "outer_planes_before_relaxing": "Se, Mo at 1.7 Å", "on_the_relaxed_bare_face": "each element's outermost atom lies at a depth of 0.0 Å for Se and 1.7 Å for Mo", "hse06_gap_eV": 1.39, "r2scan_rvv10_gap_without_spin_orbit_coupling_eV": 1.0, "spin_orbit_coupling_included": true, "bare_ionisation_energy_eV": 5.4, "bare_electron_affinity_eV": 4.01}, "film": {"formula": "PbS", "space_group": "Fm-3m", "lattice_lengths_A": [5.944, 5.944, 5.944], "face": "(100)", "cells_in_the_ending": 1, "outer_planes_before_relaxing": "PbS, PbS at 3.0 Å", "on_the_relaxed_bare_face": "each element's outermost atom lies at a depth of 0.0 Å for Pb and 0.1 Å for S", "note": "The lattice lengths are the unstrained crystal's, and the bare levels the strained film's.", "hse06_gap_eV": 0.3, "r2scan_rvv10_gap_without_spin_orbit_coupling_eV": 0.59, "spin_orbit_coupling_included": true, "bare_ionisation_energy_eV": 4.3, "bare_electron_affinity_eV": 4.0}, "fit": "5 cells of PbS(100) on 9 of MoSe₂(0001), with [001] along [1-100], in 85.4 Å² and 188 atoms; the film is strained by +0.2% and −3.6% in the plane and +0.7% along its normal", "values": {"valence_offset_eV": 0.92, "conduction_offset_eV": -0.17, "work_of_separation_J_per_m2": 0.42, "shortest_distance_across_A": 3.56, "interface_dipole_eV": -0.18, "alignment": "straddling (type I), with the lower conduction edge in PbS and the higher valence edge in PbS"}, "standard_errors": {}, "definitions": {"valence_offset_eV": "The film's valence edge less the substrate's.", "conduction_offset_eV": "The film's conduction edge less the substrate's.", "work_of_separation_J_per_m2": "The energy to part the interface into two relaxed slabs, with the film still strained.", "shortest_distance_across_A": "The shortest distance between an atom of the substrate and one of the film.", "interface_dipole_eV": "How far joining raises the film's levels against the substrate's, from where a common vacuum level puts them."}, "search": ["the learned potential PET-MAD, with D3's dispersion, relaxed 32 placings, and has a work of separation of 0.45 J/m² for this one", "MoSe₂ ends, before relaxing and in one cell of its face, in Se, Mo at 1.7 Å", "PbS ends, before relaxing and in one cell of its face, in PbS, PbS at 3.0 Å"], "other_endings": [], "bonding": "shortest distance across 3.56 Å (Pb–Se, the film's atom first); contacts within 1.17 times their covalent radii and 0.7 Å of both atoms' shortest: none", "structure": {"cell_A": [[0.0, 5.733, 0.0], [-14.895, -2.867, 0.0], [0.0, 0.0, 60.48]], "symbols": "Se Mo Se Se Mo Se Se Mo Se Se Mo Se Se Mo Se Se Mo Se Se Mo Se Se Mo Se Se Mo Se Se Mo Se Se Mo Se Se Mo Se Se Mo Se Se Mo Se Se Mo Se Se Mo Se Se Mo Se Se Mo Se Se Mo Se Se Mo Se Se Mo Se Se Mo Se Se Mo Se Se Mo Se Se Mo Se Se Mo Se Se Mo Se Se Mo Se Se Mo Se Se Mo Se Se Mo Se Se Mo Se Se Mo Se Se Mo Se Se Mo Se Se Mo Se Pb S Pb S Pb S Pb S Pb S Pb S Pb S Pb S Pb S Pb S Pb S Pb S Pb S Pb S Pb S Pb S Pb S Pb S Pb S Pb S Pb S Pb S Pb S Pb S Pb S Pb S Pb S Pb S Pb S Pb S Pb S Pb S Pb S Pb S Pb S Pb S Pb S Pb S Pb S Pb S", "substrate_atoms": 108, "positions_from_the_learned_potential_A": [[-11.58, 0.96, 6.61], [-13.24, 1.91, 8.26], [-11.58, 0.95, 9.91], [-13.24, 1.91, 13.2], [-11.58, 0.96, 14.85], [-13.24, 1.91, 16.51], [-11.58, 0.96, 19.76], [-13.24, 1.91, 21.42], [-11.58, 0.96, 23.08], [-13.23, 1.91, 26.33], [-11.58, 0.95, 27.98], [-13.24, 1.91, 29.63], [-8.27, 0.96, 6.61], [-9.93, 1.91, 8.26], [-8.27, 0.95, 9.91], [-9.93, 1.91, 13.2], [-8.27, 0.96, 14.85], [-9.93, 1.91, 16.51], [-8.27, 0.96, 19.76], [-9.93, 1.91, 21.42], [-8.27, 0.96, 23.08], [-9.93, 1.91, 26.33], [-8.27, 0.95, 27.98], [-9.93, 1.9, 29.63], [-9.93, 3.82, 6.61], [-11.58, -0.96, 8.26], [-9.93, 3.82, 9.91], [-11.58, -0.96, 13.2], [-9.93, -1.91, 14.85], [-11.58, -0.96, 16.51], [-9.93, -1.91, 19.76], [-11.58, -0.96, 21.42], [-9.93, -1.91, 23.08], [-11.58, -0.96, 26.33], [-9.92, 3.82, 27.98], [-11.57, -0.96, 29.63], [-4.96, 0.96, 6.61], [-6.62, 1.91, 8.26], [-4.96, 0.95, 9.91], [-6.62, 1.91, 13.2], [-4.96, 0.96, 14.85], [-6.62, 1.91, 16.51], [-4.96, 0.96, 19.76], [-6.62, 1.91, 21.42], [-4.96, 0.96, 23.08], [-6.62, 1.91, 26.33], [-4.96, 0.95, 27.98], [-6.62, 1.91, 29.63], [-6.62, 3.82, 6.61], [-8.27, -0.96, 8.26], [-6.62, 3.82, 9.91], [-8.27, -0.96, 13.2], [-6.62, 3.82, 14.85], [-8.27, -0.96, 16.51], [-6.62, 3.82, 19.76], [-8.27, -0.96, 21.42], [-6.62, 3.82, 23.08], [-8.27, -0.96, 26.33], [-6.61, 3.82, 27.98], [-8.27, -0.96, 29.63], [-1.65, 0.96, 6.61], [-3.31, 1.91, 8.26], [-1.65, 0.95, 9.91], [-3.31, 1.91, 13.2], [-1.66, 0.96, 14.85], [-3.31, 1.91, 16.51], [-1.66, 0.96, 19.76], [-3.31, 1.91, 21.42], [-1.66, 0.96, 23.08], [-3.3, 1.91, 26.33], [-1.65, 0.95, 27.98], [-3.3, 1.9, 29.63], [-3.31, 3.82, 6.61], [-4.96, 4.78, 8.26], [-3.31, 3.82, 9.91], [-4.96, 4.78, 13.2], [-3.31, 3.82, 14.85], [-4.96, 4.78, 16.51], [-3.31, 3.82, 19.76], [-4.96, 4.78, 21.42], [-3.31, 3.82, 23.08], [-4.96, 4.77, 26.33], [-3.3, 3.82, 27.98], [-4.96, 4.77, 29.63], [-13.24, -1.91, 6.61], [-14.89, -0.96, 8.26], [-13.24, -1.91, 9.91], [0.0, 1.91, 13.2], [-13.24, -1.91, 14.85], [0.0, 1.91, 16.51], [-13.24, -1.91, 19.76], [0.0, 1.91, 21.42], [-13.24, -1.91, 23.08], [-14.89, -0.96, 26.33], [-13.23, -1.91, 27.98], [-14.89, -0.95, 29.63], [-14.89, 0.96, 6.61], [-1.65, 4.78, 8.26], [-14.89, 0.95, 9.91], [-1.66, 4.78, 13.2], [0.0, 3.82, 14.85], [-1.66, 4.78, 16.51], [0.0, 3.82, 19.76], [-1.66, 4.78, 21.42], [0.0, 3.82, 23.08], [-1.65, 4.77, 26.33], [-14.89, 0.96, 27.98], [-1.65, 4.77, 29.63], [-9.32, 3.33, 53.87], [-9.31, 0.46, 53.8], [-9.31, 0.47, 51.01], [-9.31, 3.33, 51.07], [-9.31, 3.33, 47.91], [-9.31, 0.47, 47.91], [-9.31, 0.47, 44.91], [-9.31, 3.33, 44.91], [-9.31, 3.33, 41.92], [-9.31, 0.47, 41.92], [-9.31, 0.47, 38.93], [-9.31, 3.33, 38.93], [-9.31, 3.33, 35.82], [-9.31, 0.47, 35.79], [-9.33, 0.46, 32.92], [-9.3, 3.33, 33.06], [-0.38, 0.46, 53.87], [-0.37, 3.33, 53.8], [-0.37, 3.33, 51.01], [-0.37, 0.46, 51.07], [-0.38, 0.47, 47.91], [-0.38, 3.33, 47.91], [-0.38, 3.33, 44.91], [-0.38, 0.47, 44.91], [-0.38, 0.47, 41.92], [-0.38, 3.33, 41.92], [-0.38, 3.33, 38.93], [-0.38, 0.47, 38.93], [-0.37, 0.46, 35.81], [-0.37, 3.33, 35.79], [-0.4, 3.33, 32.93], [-0.36, 0.46, 33.06], [-12.3, 0.46, 53.87], [-12.28, 3.33, 53.8], [-12.29, 3.33, 51.01], [-12.29, 0.46, 51.07], [-12.29, 0.47, 47.91], [-12.29, 3.33, 47.91], [-12.29, 3.33, 44.91], [-12.29, 0.47, 44.91], [-12.29, 0.47, 41.92], [-12.29, 3.33, 41.92], [-12.29, 3.33, 38.93], [-12.29, 0.47, 38.93], [-12.29, 0.46, 35.81], [-12.29, 3.33, 35.78], [-12.31, 3.34, 32.92], [-12.28, 0.47, 33.06], [-6.34, 0.46, 53.87], [-6.33, 3.33, 53.8], [-6.33, 3.33, 51.01], [-6.33, 0.46, 51.07], [-6.34, 0.47, 47.91], [-6.34, 3.33, 47.91], [-6.34, 3.33, 44.91], [-6.34, 0.47, 44.91], [-6.34, 0.47, 41.92], [-6.34, 3.33, 41.92], [-6.34, 3.33, 38.93], [-6.34, 0.47, 38.93], [-6.33, 0.46, 35.82], [-6.33, 3.33, 35.79], [-6.35, 3.33, 32.93], [-6.32, 0.45, 33.07], [-3.36, 3.33, 53.87], [-3.35, 0.46, 53.8], [-3.35, 0.47, 51.01], [-3.35, 3.33, 51.07], [-3.36, 3.33, 47.91], [-3.36, 0.47, 47.91], [-3.36, 0.47, 44.91], [-3.36, 3.33, 44.91], [-3.36, 3.33, 41.92], [-3.36, 0.47, 41.92], [-3.36, 0.47, 38.93], [-3.36, 3.33, 38.93], [-3.35, 3.33, 35.82], [-3.35, 0.46, 35.79], [-3.37, 0.45, 32.92], [-3.34, 3.33, 33.07]], "relaxed_positions_A": [[-11.58, 0.96, 6.61], [-13.24, 1.91, 8.26], [-11.58, 0.95, 9.91], [-13.24, 1.91, 13.2], [-11.58, 0.96, 14.85], [-13.24, 1.91, 16.51], [-11.58, 0.96, 19.76], [-13.24, 1.91, 21.42], [-11.58, 0.96, 23.08], [-13.24, 1.91, 26.34], [-11.58, 0.95, 27.99], [-13.24, 1.91, 29.65], [-8.27, 0.96, 6.61], [-9.93, 1.91, 8.26], [-8.27, 0.95, 9.91], [-9.93, 1.91, 13.2], [-8.27, 0.96, 14.85], [-9.93, 1.91, 16.51], [-8.27, 0.96, 19.76], [-9.93, 1.91, 21.42], [-8.27, 0.96, 23.08], [-9.93, 1.91, 26.34], [-8.27, 0.95, 27.99], [-9.93, 1.9, 29.65], [-9.93, 3.82, 6.61], [-11.58, -0.96, 8.26], [-9.93, 3.82, 9.91], [-11.58, -0.96, 13.2], [-9.93, -1.91, 14.85], [-11.58, -0.96, 16.51], [-9.93, -1.91, 19.76], [-11.58, -0.96, 21.42], [-9.93, -1.91, 23.08], [-11.58, -0.96, 26.34], [-9.92, 3.82, 27.99], [-11.58, -0.96, 29.65], [-4.96, 0.96, 6.61], [-6.62, 1.91, 8.26], [-4.96, 0.95, 9.91], [-6.62, 1.91, 13.2], [-4.96, 0.96, 14.85], [-6.62, 1.91, 16.51], [-4.96, 0.96, 19.76], [-6.62, 1.91, 21.42], [-4.96, 0.96, 23.08], [-6.62, 1.91, 26.34], [-4.96, 0.95, 28.0], [-6.62, 1.91, 29.64], [-6.62, 3.82, 6.61], [-8.27, -0.96, 8.26], [-6.62, 3.82, 9.91], [-8.27, -0.96, 13.2], [-6.62, 3.82, 14.85], [-8.27, -0.96, 16.51], [-6.62, 3.82, 19.76], [-8.27, -0.96, 21.42], [-6.62, 3.82, 23.08], [-8.27, -0.96, 26.34], [-6.61, 3.82, 27.99], [-8.27, -0.96, 29.65], [-1.65, 0.96, 6.61], [-3.31, 1.91, 8.26], [-1.65, 0.95, 9.91], [-3.31, 1.91, 13.2], [-1.66, 0.96, 14.85], [-3.31, 1.91, 16.51], [-1.66, 0.96, 19.76], [-3.31, 1.91, 21.42], [-1.66, 0.96, 23.08], [-3.31, 1.91, 26.34], [-1.65, 0.95, 28.0], [-3.31, 1.9, 29.65], [-3.31, 3.82, 6.61], [-4.96, 4.78, 8.26], [-3.31, 3.82, 9.91], [-4.96, 4.78, 13.2], [-3.31, 3.82, 14.85], [-4.96, 4.78, 16.51], [-3.31, 3.82, 19.76], [-4.96, 4.78, 21.42], [-3.31, 3.82, 23.08], [-4.96, 4.77, 26.34], [-3.31, 3.82, 28.0], [-4.96, 4.77, 29.66], [-13.24, -1.91, 6.61], [-14.89, -0.96, 8.26], [-13.24, -1.91, 9.91], [0.0, 1.91, 13.2], [-13.24, -1.91, 14.85], [0.0, 1.91, 16.51], [-13.24, -1.91, 19.76], [0.0, 1.91, 21.42], [-13.24, -1.91, 23.08], [-14.89, -0.96, 26.34], [-13.23, -1.91, 27.99], [-14.89, -0.95, 29.65], [-14.89, 0.96, 6.61], [-1.65, 4.78, 8.26], [-14.89, 0.95, 9.91], [-1.66, 4.78, 13.2], [0.0, 3.82, 14.85], [-1.66, 4.78, 16.51], [0.0, 3.82, 19.76], [-1.66, 4.78, 21.42], [0.0, 3.82, 23.08], [-1.65, 4.77, 26.34], [-14.89, 0.96, 27.99], [-1.66, 4.77, 29.66], [-9.31, 3.32, 53.8], [-9.3, 0.46, 53.72], [-9.31, 0.46, 50.94], [-9.3, 3.33, 51.0], [-9.31, 3.33, 47.83], [-9.31, 0.46, 47.83], [-9.31, 0.46, 44.84], [-9.31, 3.33, 44.84], [-9.31, 3.33, 41.84], [-9.31, 0.46, 41.84], [-9.31, 0.46, 38.85], [-9.31, 3.33, 38.85], [-9.32, 3.33, 35.78], [-9.31, 0.46, 35.72], [-9.33, 0.46, 32.9], [-9.31, 3.33, 33.0], [-0.38, 0.46, 53.8], [-0.36, 3.33, 53.72], [-0.37, 3.33, 50.94], [-0.37, 0.46, 51.0], [-0.37, 0.46, 47.83], [-0.37, 3.33, 47.83], [-0.37, 3.33, 44.84], [-0.37, 0.46, 44.84], [-0.37, 0.46, 41.84], [-0.37, 3.33, 41.84], [-0.37, 3.33, 38.85], [-0.37, 0.46, 38.85], [-0.38, 0.46, 35.78], [-0.37, 3.33, 35.72], [-0.4, 3.33, 32.9], [-0.37, 0.46, 32.99], [-12.29, 0.46, 53.8], [-12.28, 3.33, 53.72], [-12.29, 3.33, 50.94], [-12.28, 0.46, 51.0], [-12.29, 0.46, 47.83], [-12.29, 3.33, 47.83], [-12.29, 3.33, 44.84], [-12.29, 0.46, 44.84], [-12.29, 0.46, 41.84], [-12.29, 3.33, 41.84], [-12.29, 3.33, 38.85], [-12.29, 0.46, 38.85], [-12.29, 0.46, 35.78], [-12.29, 3.33, 35.72], [-12.31, 3.32, 32.9], [-12.28, 0.46, 32.99], [-6.33, 0.46, 53.8], [-6.32, 3.33, 53.72], [-6.33, 3.33, 50.94], [-6.32, 0.46, 51.0], [-6.33, 0.46, 47.83], [-6.33, 3.33, 47.83], [-6.33, 3.33, 44.84], [-6.33, 0.46, 44.84], [-6.33, 0.46, 41.84], [-6.33, 3.33, 41.84], [-6.33, 3.33, 38.85], [-6.33, 0.46, 38.85], [-6.34, 0.46, 35.78], [-6.33, 3.33, 35.72], [-6.35, 3.33, 32.9], [-6.32, 0.46, 32.99], [-3.36, 3.32, 53.8], [-3.34, 0.46, 53.72], [-3.35, 0.46, 50.94], [-3.35, 3.33, 51.0], [-3.35, 3.33, 47.83], [-3.35, 0.46, 47.83], [-3.35, 0.46, 44.84], [-3.35, 3.33, 44.84], [-3.35, 3.33, 41.84], [-3.35, 0.46, 41.84], [-3.35, 0.46, 38.85], [-3.35, 3.33, 38.85], [-3.36, 3.33, 35.78], [-3.35, 0.47, 35.73], [-3.37, 0.45, 32.9], [-3.34, 3.33, 33.0]], "largest_force_eV_per_A": 0.017}, "notes_on_the_results": {"warnings": ["Spin–orbit coupling may close or invert PbS's gap, so its edges may be out by a few tenths of an eV.", "The comparison with measurements had no search of the whole zone, and took every spin–orbit shift from r²SCAN, so it doesn't test how the edges of PbS are found here."]}, "run_times": ["structure search with the learned potential PET-MAD and D3 (188 atoms): 212 s on 16 vCPUs (AMD EPYC).", "r²SCAN+rVV10 potentials and edges of a bulk crystal in our DFT code, 2 runs (2 to 6 atoms): 5 s each on 16 vCPUs (AMD EPYC).", "HSE06 band edges of a bulk crystal in our DFT code, 2 runs (2 to 6 atoms): 8 to 9 s each on 16 vCPUs (AMD EPYC).", "r²SCAN+rVV10 relaxation of a slab in our DFT code, 3 runs (80 to 188 atoms): 47 to 1,009 s each on 16 vCPUs (AMD EPYC, Intel Xeon).", "r²SCAN+rVV10 single point of a slab in our DFT code, 3 runs (80 to 188 atoms): 50 to 380 s each on 16 vCPUs (AMD EPYC).", "HSE06 band edges of MoSe₂, at listed points and over the zone, in our DFT code (6 atoms): 13 s on 16 vCPUs (AMD EPYC).", "HSE06 band edges of PbS, at listed points and over the zone, in our DFT code (2 atoms): 9 s on 16 vCPUs (AMD EPYC).", "HSE06 band edges of PbS over the zone, without and with spin–orbit coupling, each started from r²SCAN, in our DFT code (2 atoms): 54 s on 16 vCPUs (Intel Xeon)."]}